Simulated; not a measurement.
{"reaction": "AlCl3 + AlH3 → AlHCl2 + AlH2Cl", "what": "Exchange of ligands in the gas: Cl on Al changes places with H on the Al of AlH3.", "about": "One reaction of two uncharged molecules in the gas. The first is a precursor for atomic layer or chemical vapour deposition, a fragment of one or the product of its earlier exchanges, and the other a co-reactant, etchant, by-product or radical that it may meet. Such reactions run where doses overlap, and are only analogues of those on a surface. The reaction was listed by rule, so the same pair may react faster in another way, and its molecules may never have been made. Each is taken as a monomer, though some, such as BH3 and many of Al's, dimerise. Formulas show which atoms are joined, and no multiple bonds.", "method": {"program": "PySCF 2.15.1, in Gaussian basis sets with density fitting. Elements beyond Kr have scalar-relativistic core potentials, and lighter ones no relativity.", "search": "The learned potential OrbMol-v2 searched each molecule's shapes, conformers and spins. It sought the path from random guesses with the bonds half made, and by drawing the free molecules together, and followed each saddle down on both sides. Isomers of one complex are taken to interconvert freely.", "structures": "The lowest few forms of each molecule and the lowest path's saddles were relaxed in ωB97X-D3(BJ), in def2-TZVP with def2-SVP on C and H. So were that path's intermediates, and the reactants' complex and the deepest one where the potential binds them by over 34 kJ/mol, in one whole spin. That functional also gave the harmonic vibrations (by finite differences), the dipoles, the Mayer bond orders and the Hirshfeld charges, whose free atoms are spherical, spin-restricted Hartree–Fock ones.", "energies": "Single points on those structures in def2-TZVPD, with no counterpoise correction. ωB97M-V is the main method, and each molecule has the spin that is lowest in it. Open shells are unrestricted, and so is a singlet saddle, pair's complex or molecule with a partly filled d shell, where ωB97X-D3(BJ) finds that lower. Those states were tested for stability only in that functional, from which the others start. The d⁰ molecules of Cr, Ru and Os were tested too, unless a doubt says otherwise, but are taken as open shells only where all four functionals prefer that by 8 kJ/mol or more, since exact exchange favours it. Other singlet molecules are restricted and untested. r²SCAN has no exact exchange, and usually puts barriers too low. Spin–orbit coupling is left out, but for the levels of free O, OH and halogen atoms, which are from separate first-order PBE0 runs in our DFT code.", "CCSD(T)": "On restricted Hartree–Fock orbitals with a frozen core, in def2-TZVPP, plus MP2's change on going to def2-QZVPP. It isn't extrapolated to a complete basis. Transition metals' outer s and p shells, and the d shells of Ga to Br and In to I, are correlated in these valence bases with no counterpoise correction, which overbinds their saddles and complexes (by up to 26 kJ/mol, or 39%, in a few tests in MP2).", "thermal_terms": "Ideal gases at 1 bar, of rigid rotors with unscaled harmonic vibrations, each in one conformer. The entropy of modes under about 100 cm⁻¹ is damped by Grimme's formula. All the methods share these terms.", "rates": "Transition-state theory from the free reactants over each saddle, with Eckart's tunnelling. That is in series with their meeting, as hard spheres 5 Å across, and with the products' parting, by detailed balance with such a meeting (or for a single product, with its falling apart at kT/h). They're forward rates, in the limit of high pressure, with any complex in a steady state. An error of 10 kJ/mol changes one eightfold at 300 °C. The shared entropies' error can be tenfold too, and isn't in the spread."}, "known_errors": ["Against measurements on small molecules, ωB97M-V missed three of our five marks. Its reaction enthalpies are off by 7 kJ/mol on average (8%) in 27 cases with no transition metal, which passed, and by 20 (24%) in 14 with one, which missed. Its 16 rates of abstraction are off threefold on average, which passed. Its 12 other rates are off twentyfold, and their changes between like cases by 106%, which missed. The worst are its only two of transition metals: Ti(NMe2)4 with NH3 is ten million times too slow, for no known reason, and Fe(CO)4 with H2, which changes spin, 20,000 times too fast. Its 20 activation energies are off by 7 kJ/mol (42%), which missed. In that order CCSD(T), which lacks that Ti case, is off by 6%, 16%, elevenfold, eightfold and 21%. Four more cases have no calculated rate. Nearly all the rates are of silanes and germanes, and none is of Mo, W, Ru, Rh or Ir, nor of an exchange between centres, a silylation, an addition to an oxo or a transfer of O.", "In 47 random cases with a rate, most of them small, a separate search from other random starts gave one over ten times higher in 1 (2%), by 300,000 times, and over ten times lower in 2.", "DFT refines only the potential's lowest saddle for a stage, unless that fails. "], "molecules": {"AlCl3": {"spin": "singlet", "reacting_bonds": ["Al–Cl 2.07 Å, order 1.27"], "charges_e": ["Al +0.54"], "dipole_D": 0.0, "symmetry_number": 6}, "AlH3": {"spin": "singlet", "reacting_bonds": ["Al–H 1.59 Å, order 0.95"], "charges_e": ["Al +0.49"], "dipole_D": 0.0, "symmetry_number": 6}, "AlHCl2": {"spin": "singlet", "reacting_bonds": ["Al–H 1.56 Å, order 0.96"], "charges_e": ["Al +0.54"], "dipole_D": 1.08, "symmetry_number": 2}, "AlH2Cl": {"spin": "singlet", "reacting_bonds": ["Al–Cl 2.10 Å, order 1.18"], "charges_e": ["Al +0.52"], "dipole_D": 1.3, "symmetry_number": 2}}, "reaction_enthalpy_at_298_K_kJ_mol": {"ωB97M-V": -18.8, "PW6B95-D3(BJ)": -18.9, "PBE0-D3(BJ)": -18.4, "r²SCAN-D4": -17.9, "CCSD(T)": -17.4, "range": "1.5 kJ/mol, 8% of their mean size", "signs": "agree"}, "of_which_zero_point_kJ_mol": 3.1, "reaction_entropy_at_298_K_J_mol_K": 21.1, "ωB97M-V_reaction_free_energy_at_1_bar_kJ_mol": {"100 °C": -26.7, "200 °C": -28.9, "300 °C": -31.1, "400 °C": -33.4}, "paths": [{"whole_spin": "singlet", "tries": 64, "path": "The lowest found. A lower one may exist.", "stages": [{"no_barrier": "On the potential the free reactants can fall together into an intermediate with both the old and the new bonds with no barrier. ωB97X-D3(BJ) single points at 20 places on that approach, from +0 to -168 kJ/mol over those molecules in their lowest spins, show none over 4 kJ/mol, though one between two of them wouldn't show, and that functional and basis tend to bind more than ωB97M-V does."}, {"no_barrier": "On the potential the free products can fall together into an intermediate with both the old and the new bonds with no barrier. ωB97X-D3(BJ) single points at 23 places on that approach, from +0 to -150 kJ/mol over those molecules in their lowest spins, show none over 4 kJ/mol, though one between two of them wouldn't show, and that functional and basis tend to bind more than ωB97M-V does."}], "lowest_complexes_found": [{"what": "the products' complex", "enthalpy_over_the_free_reactants_at_298_K_kJ_mol": {"ωB97M-V": -143.8, "PW6B95-D3(BJ)": -148.5, "PBE0-D3(BJ)": -149.4, "r²SCAN-D4": -147.0, "range": "5.6 kJ/mol, 4% of their mean size", "signs": "agree"}, "entropy_at_298_K_J_mol_K": -140.7, "parting": ["Al–Cl 2.26 Å, order 0.69", "Al–H 4.24 Å, order 0.00"], "forming": ["Al–H 1.56 Å, order 0.97", "Al–Cl 2.30 Å, order 0.64"], "other_bonds_between_the_two": ["Cl–Al 2.30 Å, order 0.64"], "charge_on_the_first_reactants_atoms_e": 0.07}, {"what": "an intermediate with both the old and the new bonds", "enthalpy_over_the_free_reactants_at_298_K_kJ_mol": {"ωB97M-V": -132.6, "PW6B95-D3(BJ)": -141.2, "PBE0-D3(BJ)": -143.0, "r²SCAN-D4": -142.8, "range": "10.4 kJ/mol, 7% of their mean size", "signs": "agree"}, "entropy_at_298_K_J_mol_K": -139.6, "parting": ["Al–Cl 2.24 Å, order 0.72", "Al–H 1.73 Å, order 0.44"], "forming": ["Al–H 1.69 Å, order 0.50", "Al–Cl 2.31 Å, order 0.61"], "other_bonds_between_the_two": ["Al–Al 2.78 Å, order 0.22"], "charge_on_the_first_reactants_atoms_e": -0.02}]}], "rates": {"no_saddle": "The methods enter only by the reaction's free energy, so their agreement says nothing of the rate's error.", "°C": [100, 200, 300, 400], "log10_rate_constant_cm3_per_molecule_and_s": {"hard spheres": [-9.4, -9.3, -9.3, -9.2]}, "ωB97M-V_log10_chance_per_collision": [0.0, 0.0, 0.0, 0.0], "ωB97M-V_limited_at_300_°C_by": "the reactants' meeting, so this is only a ceiling, and the need to line up can make the real rate far lower"}, "doubts": ["Some of these results are doubtful; see the notes after them."], "notes_on_the_results": {"doubts": ["At 100 °C and 1 bar a complex's free energy in ωB97M-V is 64 kJ/mol under both the free reactants' and the products'. So once collisions have cooled it the pair can be held there, and the products may come far more slowly than this rate, which counts only free reactants."]}, "run_times": ["search over shapes, conformers and spins, with the learned potential OrbMol-v2, 4 runs (4 atoms): 13 to 14 s each on 4 vCPUs (AMD EPYC, Intel Xeon).", "ωB97X-D3(BJ) relaxations and vibrations, and single points in four functionals, in PySCF, 4 runs (4 atoms): 15 to 68 s each on 4 vCPUs (AMD EPYC).", "search for a reaction's path, with the learned potential OrbMol-v2 (8 atoms): 136 s on 16 vCPUs (AMD EPYC).", "ωB97X-D3(BJ) single points along a path, in PySCF, 2 runs (8 atoms): 108 to 113 s each on 8 vCPUs (AMD EPYC).", "ωB97X-D3(BJ) relaxation of a complex, its vibrations, and single points in four functionals, in PySCF, 2 runs (8 atoms): 191 to 235 s each on 8 vCPUs (AMD EPYC).", "CCSD(T) in a triple-zeta basis, and MP2 in that and a quadruple-zeta one, in PySCF, 4 runs (4 atoms): 7 to 81 s each on 4 vCPUs (AMD EPYC)."]}